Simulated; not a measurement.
{"title": "Ordered monolayers of R–COOH (R = pentafluorophenyl) on bare wurtzite ZnO(10-10)", "method": "Plane-wave PAW DFT in VASP 6.6.1, at 0 K with no vibrations. rev-vdW-DF2 relaxed the structures, and r²SCAN+rVV10, optB88-vdW and BEEF-vdW are single points on those. The three vdW-DFs use VASP's recommended PAW datasets at 500 eV, and r²SCAN+rVV10 harder ones at 600 eV. The single points have real-space projectors, a dipole correction and on a metal a finer mesh of k-points than the relaxations. Smearing is Gaussian, of 0.15 eV on a metal and otherwise 0.03, and energies are extrapolated to none. At each density, rigid molecules with extended chains were packed from random starts, the learned potential PET-MAD-S with D3 relaxed and varied the best of those, and DFT relaxed the lowest few. The free molecule is the lowest of up to four conformers, with its chain extended. A second search on the potential began from the lowest arrangements of the heads and their protons that it had found with ethyl tails.", "known_errors": "This kind of calculation missed our marks against measured monolayers, each of which was compared at its measured density, or else at the one with the lowest energy per molecule. For 33 layers the change of work function was off by 0.5 to 0.6 eV (69 to 87%, by the functional), mostly too negative, which is about as poor as guessing one value. Only 8 of those were measured from a clean face, and there rev-vdW-DF2 was off by 0.4 eV (56%). The tilts of 22 were off by 23° (109%), mostly too large. The thicknesses of 13 were off by 18%, and the densities of 18 by 19%, both mostly too small. The energies are unchecked. A second, harder search of 55 random layers found a packing over 0.1 eV lower for 3 of them, by up to 0.3 eV (16%). It moved their changes of work function, which depend strongly on the packing, by about 0.14 eV (12%) on average, and by up to 1.6 eV. Finer k-points moved 16 layers' energies by at most 0.02 eV (0.3% on average). The layer is a perfect crystal with at most three molecules in its cell, on a flat face. So small a cell can space the heads unevenly, which overstates a layer's crowding. A real layer has disordered chains, domains and pinholes, and may rebuild the face, as thiolates do on Cu, Ag and Au by binding adatoms. The search started from the stated form of the head, with acidic protons free to move, so another form may be lower. No barrier to forming the layer, or to its falling apart, was calculated. The energies leave out the entropy that a gas loses on binding, and any solvent, so they don't by themselves say which density forms. ", "face": {"name": "bare wurtzite ZnO(10-10)", "made": "The slab was cut from the bulk crystal, with 4 bilayers, of which the lowest 2 are held. Its back is bare and relaxed. It keeps the lattice constants of r²SCAN+rVV10, and was relaxed again in each layer's own cell."}, "molecule": {"formula": "C₇HF₅O₂", "smiles": "OC(=O)c1c(F)c(F)c(F)c(F)c1F", "R": "pentafluorophenyl"}, "equation": "R–COOH → RCOO* + H*", "notation": "* marks what is on the face, and a negative energy is downhill from the clean face and the gas. The H* is on one of the face's anions. A tilt is from the face's normal, and the thickness runs from the clean face's highest atom to each molecule's highest, both other than H, and is averaged over the cell's molecules. The change of work function is that of the vacuum level over the face, against that under the slab. It leaves out band bending.", "layers": [{"molecules_per_nm²": 3.98, "area_per_molecule_Å²": 25.1, "molecules_in_the_cell": 2, "k_points": "2×3", "energy_of_the_equation_per_molecule_eV": {"rev-vdW-DF2": -2.52, "r²SCAN+rVV10": -2.79, "optB88-vdW": -2.84, "BEEF-vdW": -2.41}, "energy_per_area_in_rev-vdW-DF2_eV_per_nm²": -10.0, "change_of_work_function_eV": {"rev-vdW-DF2": 0.74, "r²SCAN+rVV10": 0.8, "optB88-vdW": 0.77, "BEEF-vdW": 0.91}, "tilt_of_each_tail_degrees": [7, 13], "thickness_Å": 8.0, "each_molecule's_bonds_to_the_face_Å": ["O–Zn 1.94", "O–Zn 1.97, O–Zn 2.01"], "packings_relaxed_with_the_potential": 457, "DFT's_other_packings_above_it_eV_per_molecule": [0.05, 0.09]}, {"molecules_per_nm²": 2.98, "area_per_molecule_Å²": 33.5, "molecules_in_the_cell": 1, "k_points": "3×3", "energy_of_the_equation_per_molecule_eV": {"rev-vdW-DF2": -2.73, "r²SCAN+rVV10": -3.07, "optB88-vdW": -3.06, "BEEF-vdW": -2.6}, "energy_per_area_in_rev-vdW-DF2_eV_per_nm²": -8.1, "change_of_work_function_eV": {"rev-vdW-DF2": 0.06, "r²SCAN+rVV10": 0.1, "optB88-vdW": 0.07, "BEEF-vdW": 0.17}, "tilt_of_each_tail_degrees": [43], "thickness_Å": 6.4, "each_molecule's_bonds_to_the_face_Å": ["O–Zn 1.98, O–Zn 2.07"], "packings_relaxed_with_the_potential": 197, "DFT's_other_packings_above_it_eV_per_molecule": [0.02, 0.07]}, {"molecules_per_nm²": 2.39, "area_per_molecule_Å²": 41.9, "molecules_in_the_cell": 2, "k_points": "1×3", "energy_of_the_equation_per_molecule_eV": {"rev-vdW-DF2": -2.72, "r²SCAN+rVV10": -3.08, "optB88-vdW": -3.05, "BEEF-vdW": -2.51}, "energy_per_area_in_rev-vdW-DF2_eV_per_nm²": -6.5, "change_of_work_function_eV": {"rev-vdW-DF2": -0.12, "r²SCAN+rVV10": -0.07, "optB88-vdW": -0.12, "BEEF-vdW": -0.04}, "tilt_of_each_tail_degrees": [57, 65], "thickness_Å": 5.0, "each_molecule's_bonds_to_the_face_Å": ["O–Zn 2.00, O–Zn 2.02", "O–Zn 1.98, O–Zn 2.08"], "packings_relaxed_with_the_potential": 437, "DFT's_other_packings_above_it_eV_per_molecule": [0.04, 0.08]}], "between_the_densities": {"molecules_per_nm²_with_the_lowest_energy_per_molecule": {"rev-vdW-DF2": 2.98, "r²SCAN+rVV10": 2.39, "optB88-vdW": 2.98, "BEEF-vdW": 2.98}, "one_density_is_within_0.05_eV_of_the_lowest_in_every_method": true, "energy_of_each_added_molecule_eV": {"from 2.39 to 2.98 per nm²": {"rev-vdW-DF2": -2.8, "r²SCAN+rVV10": -3.0, "optB88-vdW": -3.1, "BEEF-vdW": -2.9}, "from 2.98 to 3.98 per nm²": {"rev-vdW-DF2": -1.9, "r²SCAN+rVV10": -2.0, "optB88-vdW": -2.2, "BEEF-vdW": -1.8}}, "note": "An added molecule's energy is a small difference between two layers, which magnifies their errors several times."}, "structure_of_one_layer": {"molecules_per_nm²": 3.98, "cell_Å": [[-6.451, 5.196, 0.0], [-3.226, -5.196, 0.0], [0.0, 0.0, 36.0]], "atoms_Å": ["Zn -8.07 0.16 1.34 held", "O -4.84 1.97 1.00 held", "Zn -3.23 2.58 1.82 held", "O -6.46 -0.66 1.96 held", "Zn -6.45 5.18 3.88 held", "O -6.45 1.94 3.77 held", "Zn -4.84 2.56 4.68 held", "O -8.06 -0.67 4.76 held", "Zn -8.07 -0.03 6.64", "O -4.85 1.95 6.61", "Zn -6.45 2.56 7.61", "O -6.44 4.54 7.61", "Zn -6.46 -0.01 9.42", "O -6.45 1.95 9.53", "Zn -4.84 2.47 10.54", "O -8.05 -0.68 10.45", "Zn -4.84 0.16 1.34 held", "O -4.84 -3.22 1.00 held", "Zn -3.23 -2.62 1.82 held", "O -3.23 -0.66 1.96 held", "Zn -6.45 -0.02 3.88 held", "O -3.22 1.94 3.77 held", "Zn -4.84 -2.64 4.68 held", "O -4.84 -0.67 4.76 held", "Zn -4.84 -0.03 6.64", "O -4.85 -3.25 6.59", "Zn -3.23 2.52 7.60", "O -6.46 -0.67 7.59", "Zn -3.15 -0.06 9.53", "O -3.23 1.95 9.52", "Zn -4.80 -2.73 10.45", "O -4.86 -0.72 10.37", "Zn -1.62 0.16 1.34 held", "O -8.07 1.97 1.00 held", "Zn -6.45 2.58 1.82 held", "O -6.46 4.54 1.96 held", "Zn -3.23 -0.02 3.88 held", "O -3.22 -3.26 3.77 held", "Zn -8.06 2.56 4.68 held", "O -1.61 -0.67 4.76 held", "Zn -1.61 -0.04 6.66", "O -8.05 1.95 6.59", "Zn -3.22 -2.62 7.54", "O -3.23 -0.63 7.61", "Zn -6.53 5.16 9.50", "O -3.21 -3.27 9.39", "Zn -1.66 -2.57 10.46", "O -1.60 -0.67 10.46", "O -4.62 2.26 12.46", "C -5.04 1.24 13.12", "O -5.57 0.22 12.63", "C -4.86 1.30 14.61", "C -4.68 2.51 15.30", "F -4.74 3.71 14.67", "C -4.50 2.56 16.68", "F -4.35 3.75 17.31", "C -4.51 1.38 17.42", "F -4.34 1.42 18.76", "C -4.69 0.16 16.78", "F -4.66 -0.99 17.48", "C -4.86 0.13 15.39", "F -4.95 -1.09 14.84", "O 1.13 1.67 12.18", "C 0.02 1.74 12.80", "O -1.11 2.10 12.33", "C 0.03 1.36 14.24", "C 1.06 1.79 15.10", "F 2.05 2.58 14.62", "C 1.06 1.49 16.45", "F 2.06 1.93 17.25", "C 0.04 0.71 16.99", "F 0.04 0.40 18.29", "C -0.98 0.24 16.16", "F -1.94 -0.55 16.67", "C -0.98 0.58 14.81", "F -1.99 0.09 14.04", "H -5.04 -0.35 11.31", "H -8.02 -0.29 11.35"]}, "run_times": ["rev-vdW-DF2 relaxation of a molecule in VASP, with the learned potential PET-MAD-S choosing the steps, 2 runs (15 atoms): 304 to 451 s each on 32 vCPUs (AMD EPYC).", "single points of a molecule in VASP, in rev-vdW-DF2, optB88-vdW, BEEF-vdW (15 atoms): 378 s on 32 vCPUs (AMD EPYC).", "single points of a molecule in VASP, in r²SCAN+rVV10 (15 atoms): 400 s on 32 vCPUs (AMD EPYC).", "search over packings with the learned potential PET-MAD-S and D3, 12 runs (70 to 110 atoms): 306 to 1,459 s each on 32 vCPUs (AMD EPYC, Intel Xeon).", "rev-vdW-DF2 relaxation in VASP, with the learned potential PET-MAD-S choosing the steps, 9 runs (78 to 110 atoms): 346 to 2,547 s each on 32 vCPUs (AMD EPYC).", "rev-vdW-DF2 relaxation in VASP, with the learned potential PET-MAD-S choosing the steps, 9 runs (32 to 48 atoms): 433 to 1,682 s each on 16 vCPUs (AMD EPYC, Intel Xeon).", "single points in VASP, in rev-vdW-DF2, optB88-vdW, BEEF-vdW, 3 runs (78 to 110 atoms): 874 to 1,920 s each on 32 vCPUs (AMD EPYC).", "single points in VASP, in r²SCAN+rVV10, 6 runs (32 to 110 atoms): 551 to 2,641 s each on 32 vCPUs (AMD EPYC).", "single points in VASP, in rev-vdW-DF2, with spin, 2 runs (78 to 110 atoms): 297 to 998 s each on 32 vCPUs (Intel Xeon).", "single points in VASP, in rev-vdW-DF2, optB88-vdW, BEEF-vdW, 3 runs (32 to 48 atoms): 689 to 1,126 s each on 16 vCPUs (AMD EPYC).", "search over packings with the learned potential PET-MAD-S and D3, 6 runs (43 to 47 atoms): 172 to 279 s each on 16 vCPUs (AMD EPYC, Intel Xeon).", "single points in VASP, in rev-vdW-DF2, with spin (47 atoms): 583 s on 16 vCPUs (AMD EPYC)."]}